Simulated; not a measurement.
{"series": "Adsorption of the monoaminosilanes on Ru(0001), with a quarter layer of O in hcp hollows (2×2)", "what_changes": "the amino group", "about": "These values are gathered from the members' own records, and the series may have further members that aren't given here. A pair of members is compared in the methods that have both. The methods disagree on it if two put it in opposite orders, each by more than any stated margin, and it's otherwise too close to tell if one is within that margin. Signs are counted likewise. A percentage is null where the mean size is within the margin. Agreement between methods doesn't show that they're right.", "quantities": [{"quantity": "adsorption energy, in eV", "methods_and_checks": ["Plane-wave PAW DFT, with one adsorbate in a periodic slab's cell. A learned potential proposed the poses, r²SCAN+rVV10 relaxed the best, and the other functionals took its lowest structure, which they relaxed again on metals and left as it was elsewhere, so another form may be lower in them. Each value is for the lowest structure found in which the adsorbate stays whole, counted from the clean slab and the free adsorbate, and is negative for binding. A member that reacted in every start, or in effect in its lowest structure, is missing. Reactions weren't searched for and no barrier was calculated, so a member with no remark on a lower product may be only metastable too. Members can also differ in their cell, as each one's coverage shows, and unlike surfaces in their slab's thickness and in how fully they're ended."], "members": [{"member": "SiH3(NMe2)", "note": "1.0 per nm²; N bonded to the surface's Ru at 2.40 Å; the search also met a lower product of a reaction, at -3.16 eV in r²SCAN+rVV10; its class is unchecked against measurements", "r²SCAN+rVV10": -1.3, "rev-vdW-DF2": -1.09, "vdW-DF2": -0.78}, {"member": "SiH3(NEt2)", "note": "1.0 per nm²; H bonded to the surface's Ru at 1.71 Å; the search also met a lower product of a reaction, at -3.45 eV in r²SCAN+rVV10; its class is unchecked against measurements", "r²SCAN+rVV10": -1.51, "rev-vdW-DF2": -1.32, "vdW-DF2": -1.02}, {"member": "SiH3(NiPr2)", "note": "1.0 per nm²; H bonded to the surface's Ru at 1.73 Å; the search also met a lower product of a reaction, at -3.73 eV in r²SCAN+rVV10; its class is unchecked against measurements", "r²SCAN+rVV10": -1.59, "rev-vdW-DF2": -1.38, "vdW-DF2": -1.08}, {"member": "SiH3(NSi2H6)", "note": "1.0 per nm²; H bonded to the surface's Ru at 1.83 Å; the search also met a lower product of a reaction, at -5.55 eV in r²SCAN+rVV10; its class is unchecked against measurements", "r²SCAN+rVV10": -1.47, "rev-vdW-DF2": -1.24, "vdW-DF2": -0.9}], "agreement": {"margin": 0.05, "all methods": {"on_each_member's_sign": {"agree": 4, "disagree": 0}, "on_each_pair's_order": {"agree": 5, "disagree": 0, "too_close_to_tell": 1}}, "rev-vdW-DF2 against r²SCAN+rVV10": {"on_each_member's_sign": {"agree": 4, "disagree": 0}, "on_each_pair's_order": {"agree": 5, "disagree": 0, "too_close_to_tell": 1}, "mean_difference": 0.21, "mean_absolute_difference_as_percent_of_the_mean_size": 14.3, "mean_absolute_difference_in_changes_between_members_as_percent_of_their_mean_size": 13.2}, "vdW-DF2 against r²SCAN+rVV10": {"on_each_member's_sign": {"agree": 4, "disagree": 0}, "on_each_pair's_order": {"agree": 5, "disagree": 0, "too_close_to_tell": 1}, "mean_difference": 0.522, "mean_absolute_difference_as_percent_of_the_mean_size": 35.6, "mean_absolute_difference_in_changes_between_members_as_percent_of_their_mean_size": 27.5}}}]}